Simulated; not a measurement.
{"reaction": "TiF4 + Si2H6 → TiHF3 + SiH3SiH2F", "what": "Exchange of ligands in the gas: F on Ti changes places with H on the Si of Si2H6.", "about": "One reaction of two uncharged molecules in the gas. The first is a precursor for atomic layer or chemical vapour deposition, a fragment of one or the product of its earlier exchanges, and the other a co-reactant, etchant, by-product or radical that it may meet. Such reactions run where doses overlap, and are only analogues of those on a surface. The reaction was listed by rule, so the same pair may react faster in another way, and its molecules may never have been made. Each is taken as a monomer, though some, such as BH3 and many of Al's, dimerise. Formulas show which atoms are joined, and no multiple bonds.", "method": {"program": "PySCF 2.15.1, in Gaussian basis sets with density fitting. Elements beyond Kr have scalar-relativistic core potentials, and lighter ones no relativity.", "search": "The learned potential OrbMol-v2 searched each molecule's shapes, conformers and spins. It sought the path from random guesses with the bonds half made, and by drawing the free molecules together, and followed each saddle down on both sides. Isomers of one complex are taken to interconvert freely.", "structures": "The lowest few forms of each molecule and the lowest path's saddles were relaxed in ωB97X-D3(BJ), in def2-TZVP with def2-SVP on C and H. So were that path's intermediates, and the reactants' complex and the deepest one where the potential binds them by over 34 kJ/mol, in one whole spin. That functional also gave the harmonic vibrations (by finite differences), the dipoles, the Mayer bond orders and the Hirshfeld charges, whose free atoms are spherical, spin-restricted Hartree–Fock ones.", "energies": "Single points on those structures in def2-TZVPD, with no counterpoise correction. ωB97M-V is the main method, and each molecule has the spin that is lowest in it. Open shells are unrestricted, and so is a singlet saddle, pair's complex or molecule with a partly filled d shell, where ωB97X-D3(BJ) finds that lower. Those states were tested for stability only in that functional, from which the others start. The d⁰ molecules of Cr, Ru and Os were tested too, unless a doubt says otherwise, but are taken as open shells only where all four functionals prefer that by 8 kJ/mol or more, since exact exchange favours it. Other singlet molecules are restricted and untested. r²SCAN has no exact exchange, and usually puts barriers too low. Spin–orbit coupling is left out, but for the levels of free O, OH and halogen atoms, which are from separate first-order PBE0 runs in our DFT code.", "CCSD(T)": "On restricted Hartree–Fock orbitals with a frozen core, in def2-TZVPP, plus MP2's change on going to def2-QZVPP. It isn't extrapolated to a complete basis. Transition metals' outer s and p shells, and the d shells of Ga to Br and In to I, are correlated in these valence bases with no counterpoise correction, which overbinds their saddles and complexes (by up to 26 kJ/mol, or 39%, in a few tests in MP2).", "thermal_terms": "Ideal gases at 1 bar, of rigid rotors with unscaled harmonic vibrations, each in one conformer. The entropy of modes under about 100 cm⁻¹ is damped by Grimme's formula. All the methods share these terms.", "rates": "Transition-state theory from the free reactants over each saddle, with Eckart's tunnelling. That is in series with their meeting, as hard spheres 5 Å across, and with the products' parting, by detailed balance with such a meeting (or for a single product, with its falling apart at kT/h). They're forward rates, in the limit of high pressure, with any complex in a steady state. An error of 10 kJ/mol changes one eightfold at 300 °C. The shared entropies' error can be tenfold too, and isn't in the spread."}, "known_errors": ["Against measurements on small molecules, ωB97M-V missed three of our five marks. Its reaction enthalpies are off by 7 kJ/mol on average (8%) in 27 cases with no transition metal, which passed, and by 20 (24%) in 14 with one, which missed. Its 16 rates of abstraction are off threefold on average, which passed. Its 12 other rates are off twentyfold, and their changes between like cases by 106%, which missed. The worst are its only two of transition metals: Ti(NMe2)4 with NH3 is ten million times too slow, for no known reason, and Fe(CO)4 with H2, which changes spin, 20,000 times too fast. Its 20 activation energies are off by 7 kJ/mol (42%), which missed. In that order CCSD(T), which lacks that Ti case, is off by 6%, 16%, elevenfold, eightfold and 21%. Four more cases have no calculated rate. Nearly all the rates are of silanes and germanes, and none is of Mo, W, Ru, Rh or Ir, nor of an exchange between centres, a silylation, an addition to an oxo or a transfer of O.", "In 47 random cases with a rate, most of them small, a separate search from other random starts gave one over ten times higher in 1 (2%), by 300,000 times, and over ten times lower in 2.", "DFT refines only the potential's lowest saddle for a stage, unless that fails. "], "molecules": {"TiF4": {"spin": "singlet", "reacting_bonds": ["Ti–F 1.74 Å, order 0.98"], "dipole_D": 0.0, "symmetry_number": 12}, "Si2H6": {"spin": "singlet", "reacting_bonds": ["Si–H 1.49 Å, order 0.95"], "charges_e": ["Si +0.20"], "dipole_D": 0.0, "symmetry_number": 6}, "TiHF3": {"spin": "singlet", "reacting_bonds": ["Ti–H 1.67 Å, order 0.97"], "dipole_D": 0.28, "symmetry_number": 3}, "SiH3SiH2F": {"spin": "singlet", "reacting_bonds": ["Si–F 1.61 Å, order 1.06"], "charges_e": ["Si +0.33"], "dipole_D": 1.31, "symmetry_number": 1}}, "reaction_enthalpy_at_298_K_kJ_mol": {"ωB97M-V": 73.1, "PW6B95-D3(BJ)": 79.2, "PBE0-D3(BJ)": 85.7, "r²SCAN-D4": 94.6, "CCSD(T)": 77.1, "range": "21.5 kJ/mol, 26% of their mean size", "signs": "agree"}, "of_which_zero_point_kJ_mol": -1.4, "reaction_entropy_at_298_K_J_mol_K": 29.1, "ωB97M-V_reaction_free_energy_at_1_bar_kJ_mol": {"100 °C": 62.4, "200 °C": 59.7, "300 °C": 57.1, "400 °C": 54.5}, "paths": [{"whole_spin": "singlet", "tries": 192, "path": "The lowest found. A lower one may exist.", "stages": [{"saddle_between": "the reactants' complex and the products' complex, by descents in DFT", "imaginary_mode_cm-1": "267i", "enthalpy_over_the_free_reactants_at_298_K_kJ_mol": {"ωB97M-V": 107.5, "PW6B95-D3(BJ)": 100.9, "PBE0-D3(BJ)": 104.9, "r²SCAN-D4": 102.7, "CCSD(T)": 106.3, "range": "6.6 kJ/mol, 6% of their mean size", "signs": "agree"}, "of_which_zero_point_kJ_mol": 5.3, "entropy_at_298_K_J_mol_K": -143.6, "parting": ["Ti–F 1.99 Å, order 0.41", "Si–H 1.70 Å, order 0.44"], "forming": ["Ti–H 1.78 Å, order 0.52", "Si–F 1.86 Å, order 0.55"], "other_bonds_between_the_two": ["Ti–Si 2.91 Å, order 0.25"], "charge_on_the_first_reactants_atoms_e": -0.07, "structure_Å": "Ti 0.00 0.00 0.00; F -0.64 0.16 1.61; F -1.05 1.06 -0.92; F 0.77 -1.79 0.39; F 1.57 0.70 -0.27; Si 1.97 -1.86 -2.63; H 1.53 -0.59 -3.26; H 2.19 -2.89 -3.68; H 3.22 -1.63 -1.87; Si 0.29 -2.63 -1.20; H 0.60 -3.90 -0.49; H -0.89 -3.04 -2.04; H -0.65 -1.22 -1.12"}], "lowest_complexes_found": [{"what": "the products' complex", "enthalpy_over_the_free_reactants_at_298_K_kJ_mol": {"ωB97M-V": 47.9, "PW6B95-D3(BJ)": 53.2, "PBE0-D3(BJ)": 66.0, "r²SCAN-D4": 68.7, "range": "20.8 kJ/mol, 35% of their mean size", "signs": "agree"}, "entropy_at_298_K_J_mol_K": -125.6, "parting": ["Ti–F 2.30 Å, order 0.18", "Si–H 3.97 Å, order 0.00"], "forming": ["Ti–H 1.67 Å, order 0.97", "Si–F 1.66 Å, order 0.86"], "charge_on_the_first_reactants_atoms_e": -0.15}]}], "rates": {"°C": [100, 200, 300, 400], "log10_rate_constant_cm3_per_molecule_and_s": {"ωB97M-V": [-29.0, -25.8, -23.6, -22.1], "PW6B95-D3(BJ)": [-28.1, -25.0, -23.0, -21.6], "PBE0-D3(BJ)": [-28.7, -25.5, -23.4, -21.9], "r²SCAN-D4": [-28.4, -25.3, -23.2, -21.7], "CCSD(T)": [-28.9, -25.6, -23.5, -22.0], "range": [0.9, 0.8, 0.6, 0.5]}, "ωB97M-V_log10_chance_per_collision": [-19.6, -16.4, -14.3, -12.8], "ωB97M-V_limited_at_300_°C_by": "a saddle", "ωB97M-V_tunnelling_factor_at_the_highest_saddle": [1.0, 1.0, 1.0, 1.0]}, "run_times": ["search over shapes, conformers and spins, with the learned potential OrbMol-v2, 4 runs (5 to 8 atoms): 16 to 18 s each on 4 vCPUs (AMD EPYC, Intel Xeon).", "ωB97X-D3(BJ) relaxations and vibrations, and single points in four functionals, in PySCF (5 atoms): 105 s on 8 vCPUs (AMD EPYC).", "ωB97X-D3(BJ) relaxations and vibrations, and single points in four functionals, in PySCF, 3 runs (5 to 8 atoms): 60 to 113 s each on 4 vCPUs (AMD EPYC).", "search for a reaction's path, with the learned potential OrbMol-v2, 2 runs (13 atoms): 201 to 504 s each on 16 vCPUs (AMD EPYC, Intel Xeon).", "ωB97X-D3(BJ) saddle search and vibrations, and single points in four functionals, in PySCF (13 atoms): 1,468 s on 8 vCPUs (AMD EPYC).", "ωB97X-D3(BJ) relaxation of a complex, its vibrations, and single points in four functionals, in PySCF (13 atoms): 1,017 s on 8 vCPUs (Intel Xeon).", "CCSD(T) in a triple-zeta basis, and MP2 in that and a quadruple-zeta one, in PySCF (13 atoms): 2,559 s on 16 vCPUs (AMD EPYC).", "CCSD(T) in a triple-zeta basis, and MP2 in that and a quadruple-zeta one, in PySCF, 2 runs (5 atoms): 88 to 162 s each on 8 vCPUs (AMD EPYC).", "CCSD(T) in a triple-zeta basis, and MP2 in that and a quadruple-zeta one, in PySCF, 2 runs (8 atoms): 59 to 89 s each on 4 vCPUs (AMD EPYC)."]}